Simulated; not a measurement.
{"formula": "CsRhF6", "space_group": "R-3", "property": "Bader charges", "method": {"name": "r²SCAN, with Bader's analysis of the density", "program": "our DFT code", "known_error": "In our tests on over 100 crystals, our DFT code's and VASP's mean charges of an element differed by 0.01 e in the median, and by about 0.3 e at most, in perchlorates, where our DFT code's match a calculation with all the electrons."}, "notes": ["A Bader charge is not an oxidation state: in a salt it's usually smaller, and in an alloy it also counts how the atoms share the space.", "Our own script averages the atoms' charges, and gives any maximum of the density on a bond between two like atoms of a non-metal or metalloid to those atoms.", "The remaining notes are on the crystal's structure and ground state.", "r²SCAN can choose the wrong magnetic order, or give one to a crystal that really has none."], "caution": "The crystal's structure or ground state is in some doubt; see the notes after the results.", "structure": {"cell": {"a": 7.808, "c": 7.922}, "sites": [["Cs", "3a", 0, 0, 0], ["Rh", "3b", 0, 0, 0.5], ["F", "18f", 0.0466, 0.2144, 0.6364]], "relaxed_in": "r²SCAN", "starting_structure": "a guess, made by putting other elements into another crystal's structure, and relaxing or resizing it with learned potentials"}, "values": {"mean_charges_e": {"Cs": 0.97, "Rh": 2.29, "F": -0.54}, "mean_basin_volumes_Å3": {"Cs": 35.0, "Rh": 9.5, "F": 15.8}}, "ground_state": {"method": "r²SCAN", "program": "our DFT code", "energy_above_hull_meV_per_atom": 0, "magnetic_order": "antiferromagnetic"}, "notes_on_the_results": {"notes": ["The remaining notes are on the crystal's structure and ground state.", "The pattern of the opposed spins is in doubt, since the order that was lowest in rougher runs seems to lack a change of structure by which the ground state gained.", "In its magnetic order, a distortion strains the crystal by up to 1.4% and shifts atoms by up to 0.05 Å, which is averaged out in the structure that is given.", "Without a U, the gap in r²SCAN of a compound with moments on an open d shell can be several times too narrow.", "The ground state leaves out spin–orbit coupling, which is strong on Rh, and can change or remove the moments, and with them the order and any gap."]}, "run_times": {"this_property": ["Our DFT code, r²SCAN single point with Bader charges (16 atoms, 216 k-points, spin-polarised): 59 s on 16 vCPUs (Intel Xeon)."]}}